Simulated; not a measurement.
{"material": "P6₃/mmc NiAs(10-10) on R-3m CuRhO₂(01-12)", "family": "metals on semiconductors and insulators", "design": {"substrate": "CuRhO2", "film": "NiAs", "fit": 1}, "method": "One abrupt interface between two stoichiometric slabs in vacuum, at 0 K, with the film strained to the substrate. Indices are on the axes of each space group's standard setting. Each crystal was relaxed beforehand in r²SCAN+rVV10 in VASP. The learned potential PET-MAD ranked its faces and endings, and with D3 chose the arrangement, and but for magnetic metals and some other magnets set the film's thinning and inner displacements and each slab's far face, which DFT holds as they are. r²SCAN+rVV10 in our DFT code (PAW, 480 eV, dipole correction) relaxed up to 6 Å on each side of the interface, and the same atoms of each slab alone, for up to three pairs of endings. The values are those of the pair with the highest work of separation less the cost of its two cuts, which is the potential's less what the bare slabs gain in DFT. Band edges are those of the unstrained bulk crystals in HSE06, plus any spin–orbit shift from r²SCAN in VASP, lined up by the atoms' potentials in each slab's middle, and followed to the interface along any field there.", "check_against_measurements": {"summary": "The barriers were compared with published measurements on 249 pairs, whatever face was measured and with a pair's two barriers related by its measured gap, and were 0.45 eV off for electrons and 0.53 for holes (root mean square), with the largest misses on wide gaps. Their differences between two substrates under one metal beat predicting none, though for electrons only narrowly without the gaps of over 5 eV, but those between two metals on one substrate didn't: they were 0.44 eV off against 0.38, though 70% of those measured at 0.2 eV or more had the right sign. The works were compared with those of 62 pairs, mostly from liquid drops on ceramics or glass and then raised by 28% (the median by which the solid metals' calculated surface energies exceed their liquids' measured surface tensions), and were 0.76 J/m² too high on average, most of all on nitrides, SiC and diamond, and their differences were worse than predicting none (1.04 against 0.54 J/m²). The dipole is unchecked. Where two metals' barriers were calculated to differ by 0.65 eV or more, the measured difference was typically a third of that, so a ranking of metals is the calculation's, and may not hold in real contacts. The 25 electron barriers that were calculated at 0.6 eV or less, with 1.5 eV or more for holes, were 0.5 eV too low on average. About a fifth of the library was added after this comparison: most of its magnets, ordered alloys and semimetals, every crystal of over 24 atoms, and those with Pr, Nd or a noble gas. Eleven electron barriers with those metals, seven of them Cr's, were then 0.77 eV off, or 0.43 without Cr on BN, which was 2.2 eV too low. Three more were stopped unfinished.", "properties": {"electron barrier": {"bar": "missed, with an error in a change of substrate of 0.63 eV, against a bar of 0.40 and 1.31 for predicting no change", "least_change_taken_as_resolved": "0.65 eV"}, "hole barrier": {"bar": "missed, with an error in a change of substrate of 0.80 eV, against a bar of 0.40 and 1.71 for predicting no change", "least_change_taken_as_resolved": "0.8 eV"}}, "failed": {"a barrier's change between two metals on one substrate": "an error of 0.44 eV, against a bar of 0.40 and 0.38 for predicting no change", "work of separation": "an error in a change of 1.04 J/m², against a bar of 0.45 and 0.54 for predicting no change"}}, "known_limit": "Against measurements of liquid metals on crystals with a gap, this method's works of separation did worse than predicting no change. They are those of ideal, clean faces, and can be many times the measured ones, above all on diamond, SiC and nitrides. Our DFT code often warns that a k-mesh, which is shifted off Γ, lacks the crystal's symmetry. For 107 bulk crystals with that warning, the HSE06 gaps were within 0.1 eV of VASP's. Its effect on the slabs is untested.", "warnings": ["Nothing tests how far the two crystals would react in time, or whether this interface could be grown. Other faces, endings or oxygen contents can give very different values."], "substrate": {"formula": "CuRhO2", "space_group": "R-3m", "lattice_lengths_A": [3.072, 3.072, 17.074], "face": "(01-12)", "cells_in_the_ending": 1, "outer_planes_before_relaxing": "O, CuRh at 0.5 Å, O at 1.1 Å, O at 2.5 Å", "on_the_relaxed_bare_face": "each element's outermost atom lies at a depth of 0.0 Å for O, 0.5 Å for Rh and 0.6 Å for Cu", "hse06_gap_eV": 2.29, "r2scan_rvv10_gap_without_spin_orbit_coupling_eV": 1.0, "spin_orbit_coupling_included": true, "bare_ionisation_energy_eV": 5.81, "bare_electron_affinity_eV": 3.52}, "film": {"formula": "NiAs", "space_group": "P6_3/mmc", "lattice_lengths_A": [3.593, 3.593, 4.999], "face": "(10-10)", "cells_in_the_ending": 1, "outer_planes_before_relaxing": "As, Ni₂ at 1.0 Å, As at 2.1 Å", "on_the_relaxed_bare_face": "each element's outermost atom lies at a depth of 0.0 Å for As and 1.0 Å for Ni", "note": "The lattice lengths are the unstrained crystal's, and the bare levels the strained film's.", "bare_work_function_eV": 5.02}, "fit": "4 cells of NiAs(10-10) on 4 of CuRhO₂(01-12), with [1-21-3] along [2-1-10], in 73.3 Å² and 208 atoms; the film is strained by +4.8% and −2.8% in the plane and −0.9% along its normal", "values": {"electron_barrier_eV": 1.25, "hole_barrier_eV": 1.04, "work_of_separation_J_per_m2": 1.27, "shortest_distance_across_A": 1.85, "interface_dipole_eV": 0.25}, "standard_errors": {}, "definitions": {"electron_barrier_eV": "The substrate's conduction edge less the Fermi level.", "hole_barrier_eV": "The Fermi level less the substrate's valence edge.", "work_of_separation_J_per_m2": "The energy to part the interface into two relaxed slabs, with the film still strained.", "shortest_distance_across_A": "The shortest distance between an atom of the substrate and one of the film.", "interface_dipole_eV": "How far joining raises the film's levels against the substrate's, from where a common vacuum level puts them."}, "search": ["the learned potential PET-MAD, with D3's dispersion, relaxed 32 placings, and has a work of separation of 1.43 J/m² for this one", "CuRhO₂ ends, before relaxing and in one cell of its face, in O, CuRh at 0.5 Å, O at 1.1 Å, O at 2.5 Å", "NiAs ends, before relaxing and in one cell of its face, in As, Ni₂ at 1.0 Å, As at 2.1 Å"], "other_endings": [], "bonding": "shortest distance across 1.85 Å (As–O, the film's atom first); contacts within 1.17 times their covalent radii and 0.7 Å of both atoms' shortest: As–O 2.7 per nm² at 1.85–1.99 Å, Ni–O 2.7 per nm² at 2.08–2.22 Å, As–Rh 4.1 per nm² at 2.39–2.45 Å, As–Cu 2.7 per nm² at 2.71–2.82 Å, Ni–Rh 2.7 per nm² at 2.86–3.03 Å", "structure": {"cell_A": [[-6.144, 0.0, 0.0], [-3.072, -11.923, 0.0], [0.0, 0.0, 48.0]], "symbols": "O Cu Rh O O Cu Rh O O Cu Rh O O Cu Rh O O Cu Rh O O Cu Rh O O Cu Rh O O Cu Rh O O Cu Rh O O Cu Rh O O Cu Rh O O Cu Rh O O Cu Rh O O Cu Rh O O Cu Rh O O Cu Rh O O Cu Rh O O Cu Rh O O Cu Rh O O Cu Rh O O Cu Rh O O Cu Rh O O Cu Rh O O Cu Rh O O Cu Rh O O Cu Rh O O Cu Rh O O Cu Rh O O Cu Rh O O Cu Rh O O Cu Rh O O Cu Rh O O Cu Rh O O Cu Rh O O Cu Rh O O Cu Rh O As Ni Ni As As Ni Ni As As Ni Ni As As Ni Ni As As Ni Ni As As Ni Ni As As Ni Ni As As Ni Ni As As Ni Ni As As Ni Ni As As Ni Ni As As Ni Ni As As Ni Ni As As Ni Ni As As Ni Ni As As Ni Ni As", "substrate_atoms": 144, "positions_from_the_learned_potential_A": [[-6.15, -4.62, 7.17], [-6.15, -0.33, 7.83], [-4.61, -3.44, 7.64], [-6.15, -2.13, 8.16], [-4.61, -3.8, 9.6], [-4.61, -5.58, 10.06], [-6.14, -2.57, 10.16], [-4.61, -1.34, 10.7], [-6.14, -3.0, 12.16], [-6.14, -4.75, 12.71], [-4.61, -1.77, 12.71], [-6.14, -0.53, 13.25], [-4.61, -2.21, 14.7], [-4.61, -3.96, 15.25], [-6.14, -0.98, 15.25], [-4.61, -5.7, 15.79], [-6.14, -1.42, 17.24], [-6.14, -3.17, 17.79], [-4.61, -0.19, 17.79], [-6.14, -4.91, 18.33], [-4.61, -0.63, 19.78], [-4.61, -2.37, 20.33], [-6.14, -5.36, 20.33], [-4.61, -4.12, 20.87], [-3.07, -5.8, 22.32], [-6.14, -1.58, 22.87], [-4.61, -4.56, 22.87], [-6.14, -3.33, 23.41], [-4.67, -5.01, 24.86], [-4.63, -0.8, 25.39], [-6.23, -3.77, 25.41], [-4.7, -2.53, 25.91], [-3.29, -4.27, 27.36], [-6.05, -6.12, 27.79], [-4.9, -3.14, 28.05], [-6.39, -1.82, 28.59], [-3.08, -4.62, 7.17], [-3.08, -0.33, 7.83], [-1.54, -3.44, 7.64], [-3.08, -2.13, 8.16], [-1.54, -3.8, 9.6], [-1.53, -5.58, 10.06], [-3.07, -2.57, 10.16], [-1.54, -1.34, 10.7], [-3.07, -3.0, 12.16], [-3.07, -4.75, 12.71], [-1.54, -1.77, 12.71], [-3.07, -0.53, 13.25], [-1.54, -2.21, 14.7], [-1.54, -3.96, 15.25], [-3.07, -0.98, 15.25], [-1.54, -5.7, 15.79], [-3.07, -1.42, 17.24], [-3.07, -3.17, 17.79], [-1.54, -0.19, 17.79], [-3.07, -4.91, 18.33], [-1.54, -0.63, 19.78], [-1.54, -2.37, 20.33], [-3.07, -5.36, 20.33], [-1.54, -4.12, 20.87], [-6.14, -5.8, 22.32], [-3.07, -1.58, 22.87], [-1.54, -4.56, 22.87], [-3.07, -3.33, 23.41], [-1.61, -5.01, 24.86], [-1.53, -0.8, 25.39], [-3.16, -3.76, 25.41], [-1.61, -2.54, 25.92], [-6.39, -4.31, 27.37], [-3.13, -6.05, 27.76], [-1.79, -3.08, 28.04], [-3.36, -1.78, 28.36], [-6.15, -10.58, 7.17], [-6.15, -6.3, 7.83], [-4.61, -9.4, 7.64], [-6.15, -8.1, 8.16], [-4.61, -9.76, 9.6], [-4.61, -11.54, 10.06], [-6.14, -8.54, 10.16], [-4.61, -7.3, 10.7], [-6.14, -8.96, 12.16], [-6.14, -10.71, 12.71], [-4.61, -7.73, 12.71], [-6.14, -6.49, 13.25], [-4.61, -8.17, 14.7], [-4.61, -9.92, 15.25], [-6.14, -6.94, 15.25], [-4.61, -11.66, 15.79], [-6.14, -7.38, 17.24], [-6.14, -9.13, 17.79], [-4.61, -6.15, 17.79], [-6.14, -10.87, 18.33], [-4.61, -6.59, 19.78], [-4.61, -8.34, 20.33], [-6.14, -11.32, 20.33], [-4.61, -10.08, 20.87], [-3.07, -11.76, 22.32], [-6.14, -7.54, 22.87], [-4.61, -10.53, 22.87], [-6.14, -9.29, 23.41], [-4.54, -10.98, 24.86], [-4.6, -6.75, 25.39], [-6.06, -9.73, 25.4], [-4.53, -8.48, 25.9], [-2.83, -10.27, 27.34], [-3.16, -0.08, 27.68], [-4.38, -9.12, 28.01], [-5.83, -7.82, 28.54], [-3.08, -10.58, 7.17], [-3.08, -6.3, 7.83], [-7.68, -9.4, 7.64], [-3.08, -8.1, 8.16], [-7.68, -9.76, 9.6], [-7.68, -11.54, 10.06], [-3.07, -8.54, 10.16], [-7.68, -7.3, 10.7], [-3.07, -8.96, 12.16], [-3.07, -10.71, 12.71], [-7.68, -7.73, 12.71], [-3.07, -6.49, 13.25], [-7.68, -8.17, 14.7], [-7.68, -9.92, 15.25], [-3.07, -6.94, 15.25], [-7.68, -11.66, 15.79], [-3.07, -7.38, 17.24], [-3.07, -9.13, 17.79], [-7.68, -6.15, 17.79], [-3.07, -10.87, 18.33], [-7.68, -6.59, 19.78], [-7.68, -8.34, 20.33], [-3.07, -11.32, 20.33], [-7.68, -10.08, 20.87], [-6.14, -11.76, 22.32], [-3.07, -7.54, 22.87], [-7.68, -10.53, 22.87], [-3.07, -9.29, 23.41], [-7.61, -10.97, 24.86], [-7.66, -6.76, 25.35], [-2.99, -9.73, 25.39], [-7.59, -8.5, 25.87], [-5.97, -10.23, 27.38], [-6.12, -0.14, 27.83], [-7.44, -9.02, 28.03], [-2.9, -7.75, 28.44], [-5.89, -1.98, 40.83], [-6.11, -4.2, 39.83], [-1.84, -2.74, 39.84], [-3.98, -3.47, 39.09], [-0.9, -3.47, 37.83], [-7.24, -5.71, 36.9], [-3.01, -4.21, 36.9], [-2.82, -1.98, 35.92], [-5.9, -1.98, 34.83], [-6.1, -4.22, 33.84], [-1.86, -2.72, 33.86], [-3.96, -3.46, 32.95], [-7.02, -3.49, 31.75], [-4.93, -2.68, 31.03], [-0.69, -1.16, 30.57], [-2.85, -1.95, 30.14], [-2.05, -4.96, 40.83], [-2.27, -7.18, 39.83], [-4.14, -5.72, 39.84], [-6.28, -6.45, 39.09], [-3.21, -6.45, 37.83], [-3.4, -8.69, 36.9], [-5.32, -7.19, 36.9], [-5.13, -4.96, 35.92], [-2.06, -4.96, 34.83], [-2.28, -7.22, 33.78], [-4.17, -5.68, 33.9], [-6.26, -6.47, 32.8], [-3.34, -6.31, 31.77], [-7.27, -5.65, 30.8], [-3.01, -4.16, 30.83], [-5.12, -4.75, 29.88], [-4.36, -7.94, 40.83], [-4.57, -10.17, 39.83], [-6.45, -8.7, 39.84], [-2.44, -9.44, 39.09], [-5.51, -9.43, 37.83], [-5.7, -11.67, 36.9], [-7.62, -10.17, 36.9], [-7.43, -7.94, 35.92], [-4.36, -7.94, 34.83], [-4.57, -10.18, 33.74], [-6.47, -8.68, 33.91], [-8.49, -9.53, 32.96], [-5.74, -9.38, 31.73], [-3.56, -8.6, 31.33], [-5.51, -7.24, 30.66], [-7.91, -7.86, 30.08], [-6.66, -10.93, 40.83], [-3.81, -1.22, 39.83], [-8.75, -11.68, 39.84], [-1.67, -0.49, 39.09], [-4.74, -0.49, 37.83], [-4.93, -2.73, 36.9], [-0.71, -1.23, 36.9], [-3.59, -10.92, 35.92], [-6.66, -10.92, 34.83], [-3.74, -1.18, 33.74], [-8.77, -11.69, 33.9], [-1.54, -0.55, 32.81], [-4.83, -0.37, 31.69], [-5.75, -11.62, 30.96], [-7.81, -10.12, 30.67], [-3.93, -10.5, 29.92]], "relaxed_positions_A": [[-6.15, -4.62, 7.17], [-6.15, -0.33, 7.83], [-4.61, -3.44, 7.64], [-6.15, -2.13, 8.16], [-4.61, -3.8, 9.6], [-4.61, -5.58, 10.06], [-6.14, -2.57, 10.16], [-4.61, -1.34, 10.7], [-6.14, -3.0, 12.16], [-6.14, -4.75, 12.71], [-4.61, -1.77, 12.71], [-6.14, -0.53, 13.25], [-4.61, -2.21, 14.7], [-4.61, -3.96, 15.25], [-6.14, -0.98, 15.25], [-4.61, -5.7, 15.79], [-6.14, -1.42, 17.24], [-6.14, -3.17, 17.79], [-4.61, -0.19, 17.79], [-6.14, -4.91, 18.33], [-4.61, -0.63, 19.78], [-4.61, -2.37, 20.33], [-6.14, -5.36, 20.33], [-4.61, -4.12, 20.87], [-3.07, -5.8, 22.32], [-6.14, -1.58, 22.87], [-4.61, -4.56, 22.87], [-6.14, -3.33, 23.41], [-4.69, -5.02, 24.86], [-4.64, -0.81, 25.4], [-6.24, -3.79, 25.41], [-4.71, -2.54, 25.94], [-3.3, -4.3, 27.35], [-6.06, -6.15, 27.78], [-4.91, -3.16, 28.04], [-6.39, -1.82, 28.56], [-3.08, -4.62, 7.17], [-3.08, -0.33, 7.83], [-1.54, -3.44, 7.64], [-3.08, -2.13, 8.16], [-1.54, -3.8, 9.6], [-1.53, -5.58, 10.06], [-3.07, -2.57, 10.16], [-1.54, -1.34, 10.7], [-3.07, -3.0, 12.16], [-3.07, -4.75, 12.71], [-1.54, -1.77, 12.71], [-3.07, -0.53, 13.25], [-1.54, -2.21, 14.7], [-1.54, -3.96, 15.25], [-3.07, -0.98, 15.25], [-1.54, -5.7, 15.79], [-3.07, -1.42, 17.24], [-3.07, -3.17, 17.79], [-1.54, -0.19, 17.79], [-3.07, -4.91, 18.33], [-1.54, -0.63, 19.78], [-1.54, -2.37, 20.33], [-3.07, -5.36, 20.33], [-1.54, -4.12, 20.87], [-6.14, -5.8, 22.32], [-3.07, -1.58, 22.87], [-1.54, -4.56, 22.87], [-3.07, -3.33, 23.41], [-1.62, -5.02, 24.86], [-1.53, -0.81, 25.43], [-3.17, -3.78, 25.41], [-1.63, -2.56, 25.96], [-6.39, -4.34, 27.36], [-3.12, -6.08, 27.74], [-1.79, -3.1, 28.02], [-3.36, -1.81, 28.38], [-6.15, -10.58, 7.17], [-6.15, -6.3, 7.83], [-4.61, -9.4, 7.64], [-6.15, -8.1, 8.16], [-4.61, -9.76, 9.6], [-4.61, -11.54, 10.06], [-6.14, -8.54, 10.16], [-4.61, -7.3, 10.7], [-6.14, -8.96, 12.16], [-6.14, -10.71, 12.71], [-4.61, -7.73, 12.71], [-6.14, -6.49, 13.25], [-4.61, -8.17, 14.7], [-4.61, -9.92, 15.25], [-6.14, -6.94, 15.25], [-4.61, -11.66, 15.79], [-6.14, -7.38, 17.24], [-6.14, -9.13, 17.79], [-4.61, -6.15, 17.79], [-6.14, -10.87, 18.33], [-4.61, -6.59, 19.78], [-4.61, -8.34, 20.33], [-6.14, -11.32, 20.33], [-4.61, -10.08, 20.87], [-3.07, -11.76, 22.32], [-6.14, -7.54, 22.87], [-4.61, -10.53, 22.87], [-6.14, -9.29, 23.41], [-4.53, -10.99, 24.86], [-4.62, -6.76, 25.41], [-6.05, -9.75, 25.4], [-4.53, -8.5, 25.94], [-2.83, -10.29, 27.32], [-3.18, -0.1, 27.72], [-4.37, -9.14, 28.02], [-5.82, -7.84, 28.54], [-3.08, -10.58, 7.17], [-3.08, -6.3, 7.83], [-7.68, -9.4, 7.64], [-3.08, -8.1, 8.16], [-7.68, -9.76, 9.6], [-7.68, -11.54, 10.06], [-3.07, -8.54, 10.16], [-7.68, -7.3, 10.7], [-3.07, -8.96, 12.16], [-3.07, -10.71, 12.71], [-7.68, -7.73, 12.71], [-3.07, -6.49, 13.25], [-7.68, -8.17, 14.7], [-7.68, -9.92, 15.25], [-3.07, -6.94, 15.25], [-7.68, -11.66, 15.79], [-3.07, -7.38, 17.24], [-3.07, -9.13, 17.79], [-7.68, -6.15, 17.79], [-3.07, -10.87, 18.33], [-7.68, -6.59, 19.78], [-7.68, -8.34, 20.33], [-3.07, -11.32, 20.33], [-7.68, -10.08, 20.87], [-6.14, -11.76, 22.32], [-3.07, -7.54, 22.87], [-7.68, -10.53, 22.87], [-3.07, -9.29, 23.41], [-7.61, -10.99, 24.85], [-7.66, -6.77, 25.39], [-2.98, -9.74, 25.39], [-7.58, -8.51, 25.9], [-5.96, -10.26, 27.37], [-6.11, -0.16, 27.8], [-7.45, -9.05, 28.02], [-2.89, -7.78, 28.43], [-5.88, -1.98, 40.86], [-6.1, -4.2, 39.86], [-1.83, -2.74, 39.87], [-3.96, -3.47, 39.12], [-0.89, -3.47, 37.86], [-7.22, -5.71, 36.93], [-3.0, -4.21, 36.93], [-2.81, -1.98, 35.95], [-5.88, -1.98, 34.85], [-6.11, -4.24, 33.87], [-1.85, -2.72, 33.87], [-3.98, -3.45, 32.99], [-7.01, -3.51, 31.76], [-4.95, -2.67, 31.03], [-0.67, -1.12, 30.48], [-2.86, -1.94, 30.16], [-2.04, -4.96, 40.86], [-2.26, -7.19, 39.86], [-4.13, -5.72, 39.87], [-6.27, -6.45, 39.12], [-3.19, -6.45, 37.86], [-3.38, -8.69, 36.93], [-5.31, -7.19, 36.93], [-5.11, -4.96, 35.95], [-2.04, -4.96, 34.85], [-2.25, -7.2, 33.79], [-4.17, -5.68, 33.91], [-6.26, -6.46, 32.82], [-3.33, -6.3, 31.79], [-7.24, -5.64, 30.79], [-2.99, -4.16, 30.86], [-5.09, -4.76, 29.89], [-4.35, -7.95, 40.86], [-4.56, -10.17, 39.86], [-6.43, -8.7, 39.87], [-2.43, -9.44, 39.12], [-5.5, -9.43, 37.86], [-5.69, -11.67, 36.93], [-7.61, -10.17, 36.93], [-7.42, -7.94, 35.95], [-4.35, -7.94, 34.85], [-4.57, -10.19, 33.76], [-6.47, -8.69, 33.94], [-8.49, -9.53, 32.99], [-5.72, -9.38, 31.74], [-3.55, -8.57, 31.35], [-5.52, -7.27, 30.66], [-7.92, -7.84, 30.07], [-6.65, -10.93, 40.86], [-3.79, -1.22, 39.86], [-8.74, -11.68, 39.87], [-1.66, -0.49, 39.12], [-4.73, -0.49, 37.86], [-4.92, -2.73, 36.93], [-0.7, -1.23, 36.93], [-3.58, -10.92, 35.95], [-6.65, -10.92, 34.85], [-3.71, -1.17, 33.76], [-8.76, -11.69, 33.91], [-1.53, -0.54, 32.81], [-4.82, -0.38, 31.69], [-5.74, -11.6, 30.98], [-7.81, -10.1, 30.66], [-3.92, -10.48, 29.94]], "largest_force_eV_per_A": 0.027}, "run_times": ["structure search with the learned potential PET-MAD and D3 (208 atoms): 401 s on 16 vCPUs (AMD EPYC).", "r²SCAN+rVV10 potentials and edges of a bulk crystal in our DFT code (4 atoms): 7 s on 16 vCPUs (AMD EPYC).", "HSE06 band edges of a bulk crystal in our DFT code (4 atoms): 7 s on 16 vCPUs (AMD EPYC).", "r²SCAN+rVV10 relaxation of a slab in our DFT code, 3 runs (64 to 208 atoms): 114 to 974 s each on 16 vCPUs (AMD EPYC).", "r²SCAN+rVV10 single point of a slab in our DFT code (208 atoms): 403 s on 60 vCPUs (AMD EPYC).", "r²SCAN+rVV10 single point of a slab in our DFT code, 2 runs (64 to 144 atoms): 107 to 241 s each on 16 vCPUs (AMD EPYC)."]}